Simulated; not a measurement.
{"material": "amorphous La₅₆Si₃₅Ti₉ oxide", "family": "silicate, aluminate and oxynitride glasses", "design": {"Al": 0, "Mg": 0, "Sr": 0, "La": 56, "Y": 0, "Sc": 0, "Ta": 0, "Ti": 9, "nitrogen": 0}, "nominal_atomic_percent": {"La": 20.59, "Si": 12.87, "Ti": 3.31, "O": 63.23}, "method": "One small cell of this glass, which a learned potential quenched from the melt. r²SCAN in the DFT code relaxed the atoms without spin, in a cell whose volume the potential had set, and HSE06 was run on the result. A gap lies between a cell's highest filled and lowest empty levels at Γ, so tail and defect states count. The formation energy is from the elements' crystals and O₂ and N₂ molecules, with no correction. The quench is many orders of magnitude faster than any real melt's, and the glass has no hydrogen or pores, so a deposited film may be denser or lighter. This composition may crystallise or unmix when it is really melted.", "check_against_measurements": "None of these values has been checked against measurements.", "atoms_in_the_cell": {"La": 16, "O": 50, "Si": 10, "Ti": 3}, "shows_crystalline_order": false, "formation_energy_ev_per_atom": -3.424, "r2scan_gap_ev": 3.438, "hse06_gap_ev": 4.658, "relaxation": {"converged": true, "steps": 10, "energy_change_ev": -0.166, "largest_force_left_ev_per_angstrom": 0.053}, "structure_from_the_learned_potential": {"cubic_cell_side_angstrom": 10.529, "positions_angstrom": {"La": [[4.591, 6.613, 9.63], [9.272, 3.849, 1.124], [10.344, 5.355, 5.665], [6.305, 3.164, 9.397], [4.16, 10.356, 10.315], [0.308, 0.518, 9.292], [4.487, 1.478, 2.828], [6.249, 7.971, 2.822], [8.294, 7.241, 10.071], [7.915, 0.402, 1.321], [2.84, 3.24, 0.194], [1.162, 10.022, 2.359], [3.792, 0.881, 6.773], [9.484, 9.189, 5.973], [6.393, 3.767, 5.265], [2.484, 6.011, 2.698]], "O": [[2.288, 7.676, 8.758], [2.451, 3.541, 2.76], [0.833, 7.281, 6.434], [9.059, 2.124, 2.743], [1.367, 4.683, 7.887], [6.063, 7.514, 0.593], [7.058, 4.665, 0.858], [6.588, 5.859, 8.441], [2.646, 0.934, 1.393], [4.831, 2.143, 0.363], [8.19, 7.735, 7.567], [10.322, 0.331, 4.315], [4.374, 3.328, 6.531], [6.127, 7.063, 5.991], [3.065, 8.862, 6.511], [5.526, 10.214, 1.777], [0.398, 2.939, 4.421], [3.768, 6.267, 6.868], [3.921, 4.388, 8.929], [6.381, 5.668, 3.291], [9.271, 0.837, 7.539], [8.683, 2.286, 5.337], [7.816, 9.676, 9.719], [8.032, 5.314, 6.251], [7.216, 10.056, 6.438], [5.926, 3.262, 2.888], [4.465, 5.069, 1.42], [10.215, 5.436, 2.945], [7.28, 2.767, 7.335], [2.467, 8.681, 0.601], [5.307, 8.691, 8.548], [2.227, 4.464, 5.228], [8.669, 7.552, 1.961], [2.062, 6.111, 0.332], [7.496, 9.932, 3.867], [10.173, 0.144, 0.925], [5.105, 9.426, 4.981], [9.307, 7.311, 4.536], [0.521, 3.024, 9.883], [5.648, 0.761, 8.471], [9.871, 3.369, 7.439], [5.828, 1.337, 4.997], [8.128, 2.235, 10.521], [0.04, 7.956, 10.148], [9.598, 5.104, 9.484], [0.795, 9.572, 7.528], [2.676, 1.042, 8.829], [3.925, 7.213, 4.034], [2.782, 1.746, 4.689], [0.753, 7.761, 2.849]], "Si": [[1.581, 7.574, 10.28], [9.803, 7.044, 3.004], [6.449, 10.359, 5.028], [7.234, 6.495, 7.063], [0.092, 4.11, 8.726], [8.747, 2.241, 7.003], [1.751, 8.279, 7.31], [9.744, 1.823, 4.157], [5.936, 4.696, 2.066], [2.029, 3.129, 4.287]], "Ti": [[3.193, 4.594, 7.169], [4.38, 7.693, 5.694], [6.703, 9.802, 8.277]]}}, "structure_relaxed_by_dft": {"cubic_cell_side_angstrom": 10.529, "positions_angstrom": {"La": [[4.665, 6.659, 9.668], [9.237, 3.846, 1.144], [10.318, 5.34, 5.65], [6.271, 3.192, 9.388], [4.131, 10.368, 10.313], [0.261, 0.408, 9.314], [4.444, 1.472, 2.799], [6.336, 7.918, 2.814], [8.375, 7.265, 10.028], [7.88, 0.389, 1.342], [2.777, 3.253, 0.164], [1.164, 10.005, 2.365], [3.768, 0.888, 6.75], [9.455, 9.194, 5.958], [6.366, 3.748, 5.224], [2.481, 6.022, 2.7]], "O": [[2.29, 7.625, 8.76], [2.45, 3.558, 2.739], [0.892, 7.212, 6.39], [8.956, 2.136, 2.77], [1.41, 4.619, 7.972], [6.184, 7.546, 0.592], [7.026, 4.673, 0.828], [6.603, 5.903, 8.425], [2.602, 0.924, 1.341], [4.753, 2.202, 0.35], [8.311, 7.656, 7.512], [10.308, 0.341, 4.291], [4.35, 3.321, 6.569], [6.166, 7.152, 5.994], [3.06, 8.839, 6.545], [5.509, 10.247, 1.763], [0.389, 2.944, 4.343], [3.838, 6.242, 6.87], [3.961, 4.417, 8.969], [6.432, 5.627, 3.301], [9.291, 0.856, 7.53], [8.7, 2.307, 5.342], [7.877, 9.703, 9.676], [7.973, 5.298, 6.191], [7.185, 10.074, 6.458], [5.85, 3.271, 2.844], [4.483, 5.188, 1.419], [10.24, 5.415, 3.009], [7.273, 2.755, 7.327], [2.567, 8.591, 0.614], [5.363, 8.743, 8.591], [2.208, 4.472, 5.212], [8.706, 7.465, 1.938], [1.945, 6.069, 0.366], [7.477, 9.907, 3.889], [10.152, 0.104, 0.978], [5.061, 9.478, 5.015], [9.282, 7.319, 4.525], [0.457, 2.945, 9.881], [5.638, 0.817, 8.539], [9.847, 3.41, 7.437], [5.833, 1.348, 4.967], [8.075, 2.221, 0.016], [0.098, 8.082, 10.159], [9.633, 5.107, 9.51], [0.75, 9.485, 7.523], [2.641, 1.029, 8.756], [4.005, 7.215, 4.062], [2.755, 1.767, 4.681], [0.762, 7.739, 2.86]], "Si": [[1.596, 7.555, 10.295], [9.822, 7.014, 3.02], [6.438, 10.368, 5.036], [7.257, 6.499, 7.039], [0.087, 4.075, 8.751], [8.749, 2.257, 7.001], [1.747, 8.221, 7.312], [9.728, 1.834, 4.142], [5.929, 4.714, 2.053], [2.016, 3.151, 4.266]], "Ti": [[3.228, 4.613, 7.227], [4.418, 7.723, 5.709], [6.698, 9.888, 8.302]]}}, "run_times": ["a learned potential's quench at 7 K/ps in LAMMPS, 4 melts to a run, 4 runs (397 to 400 atoms): 3,606 to 3,753 s each on 4 vCPUs (AMD EPYC).", "a learned potential's quench of 6 small cells in LAMMPS (79 atoms): 204 s on 4 vCPUs (AMD EPYC).", "r²SCAN relaxation, 6 runs (76 to 79 atoms): 33 to 76 s each on 16 vCPUs (AMD EPYC).", "r²SCAN single point, 6 runs (76 to 79 atoms): 7 to 14 s each on 16 vCPUs (AMD EPYC).", "HSE06 single point, 6 runs (76 to 79 atoms): 52 to 107 s each on 16 vCPUs (AMD EPYC)."]}